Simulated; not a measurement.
{"series": "Selective deposition: Hf(NMe₂)₄ [tetrakis(dimethylamido)hafnium] on a layer of each inhibitor on Mo(110), with half a layer of O in threefold hollows (2×1)", "what_changes": "the inhibitor", "about": "These values are gathered from the members' own records, and the series may have further members that aren't given here. A pair of members is compared in the methods that have both. The methods disagree on it if two put it in opposite orders, each by more than any stated margin, and it's otherwise too close to tell if one is within that margin. Signs are counted likewise. A percentage is null where the mean size is within the margin. Agreement between methods doesn't show that they're right.", "quantities": [{"quantity": "the whole precursor's adsorption energy on the full layer, in eV", "methods_and_checks": ["Plane-wave PAW DFT on slabs in the DFT code. Learned potentials proposed the structures, r²SCAN+rVV10 converged them, and any other method is a single point on those. Energies have no zero-point terms. Each member has the fastest of its searched reactions, by transition-state theory at 250 °C and 10 Pa, so the sort can change along the series. A product can fall back until its by-product leaves, or until a further step uses it up, which is assumed to take a second. An H atom that splits off an arriving molecule on a metal is assumed not to return. The layer is one packing in a small periodic cell, on an ideal slab, and a missing molecule repeats in every cell. A real layer has a range of gaps, and boundaries and dirt, and can spread aside to make room. A co-reactant can also change it, as by hydrolysing a silane's remaining ligands. So these numbers don't say whether a real film grows. No barrier in a layer has been checked against a measurement. Forty cases on layers were searched again, from another seed and with twice the effort. In r²SCAN+rVV10, 76 bound states moved by 0.06 eV on average (5% of the binding), and three were lower by 0.2 to 0.9 eV. 126 reactions' tops moved by 0.15 eV (13% of their mean distance from the gas's level): 12 were lower by 0.2 to 1.3 eV, and 14 higher by 0.2 to 1.0. So the fastest rate at 250 °C moved over a hundredfold on 17 of 75 faces. Both searches share their potentials and their rules for sites, and can miss the same path. These are calculated steps on ideal slabs, and no forecast of whether or where a film grows, even where the methods agree. A rule that we built on such steps called 22 of 50 published cases of selective deposition rightly (44%), where always saying “no selectivity” gets 25."], "members": [{"member": "BuSH [butanethiol]", "r²SCAN+rVV10": -0.72, "rev-vdW-DF2": -0.6, "optB88-vdW": -0.94}, {"member": "SiMe₃(NMe₂) [(dimethylamino)trimethylsilane]", "note": "It binds more strongly beyond a barrier to its entry.", "r²SCAN+rVV10": -0.86, "rev-vdW-DF2": -0.73, "optB88-vdW": -1.05}, {"member": "aniline", "r²SCAN+rVV10": -0.81, "rev-vdW-DF2": -0.66, "optB88-vdW": -0.98}], "agreement": {"margin": 0.1, "all methods": {"on_each_member's_sign": {"agree": 3, "disagree": 0}, "on_each_pair's_order": {"agree": 1, "disagree": 0, "too_close_to_tell": 2}}, "rev-vdW-DF2 against r²SCAN+rVV10": {"on_each_member's_sign": {"agree": 3, "disagree": 0}, "on_each_pair's_order": {"agree": 1, "disagree": 0, "too_close_to_tell": 2}, "mean_difference": 0.133, "mean_absolute_difference_as_percent_of_the_mean_size": 16.7, "mean_absolute_difference_in_changes_between_members_as_percent_of_their_mean_size": null}, "optB88-vdW against r²SCAN+rVV10": {"on_each_member's_sign": {"agree": 3, "disagree": 0}, "on_each_pair's_order": {"agree": 1, "disagree": 0, "too_close_to_tell": 2}, "mean_difference": -0.193, "mean_absolute_difference_as_percent_of_the_mean_size": 24.3, "mean_absolute_difference_in_changes_between_members_as_percent_of_their_mean_size": null}}}, {"quantity": "the energy of the fastest reaction's top on the full layer, from the reactants, in eV", "methods_and_checks": ["Plane-wave PAW DFT on slabs in the DFT code. Learned potentials proposed the structures, r²SCAN+rVV10 converged them, and any other method is a single point on those. Energies have no zero-point terms. Each member has the fastest of its searched reactions, by transition-state theory at 250 °C and 10 Pa, so the sort can change along the series. A product can fall back until its by-product leaves, or until a further step uses it up, which is assumed to take a second. An H atom that splits off an arriving molecule on a metal is assumed not to return. The layer is one packing in a small periodic cell, on an ideal slab, and a missing molecule repeats in every cell. A real layer has a range of gaps, and boundaries and dirt, and can spread aside to make room. A co-reactant can also change it, as by hydrolysing a silane's remaining ligands. So these numbers don't say whether a real film grows. No barrier in a layer has been checked against a measurement. Forty cases on layers were searched again, from another seed and with twice the effort. In r²SCAN+rVV10, 76 bound states moved by 0.06 eV on average (5% of the binding), and three were lower by 0.2 to 0.9 eV. 126 reactions' tops moved by 0.15 eV (13% of their mean distance from the gas's level): 12 were lower by 0.2 to 1.3 eV, and 14 higher by 0.2 to 1.0. So the fastest rate at 250 °C moved over a hundredfold on 17 of 75 faces. Both searches share their potentials and their rules for sites, and can miss the same path. These are calculated steps on ideal slabs, and no forecast of whether or where a film grows, even where the methods agree. A rule that we built on such steps called 22 of 50 published cases of selective deposition rightly (44%), where always saying “no selectivity” gets 25."], "members": [{"member": "BuSH [butanethiol]", "note": "Hf(NMe₂)₄ → C₈H₂₃HfN₄* + H*, by C–H scission, on the face's metal atoms. Its product has a HfC₈H₂₃N₄ with no bond to the face or the layer. Whether that would stay wasn't calculated. The single point of the reaction's top lies 0.06 eV below the run that made its structure, so the two are probably in different electronic states.", "r²SCAN+rVV10": 3.18, "rev-vdW-DF2": 3.31, "optB88-vdW": 2.73}, {"member": "SiMe₃(NMe₂) [(dimethylamino)trimethylsilane]", "note": "Hf(NMe₂)₄ → HfC₆H₁₈N₃* + C₂H₆N*. Its top is a constrained structure, and no saddle. Somewhere on its path inhibitors have moved across the face, with no barrier calculated for that.", "r²SCAN+rVV10": -0.31, "rev-vdW-DF2": -0.06, "optB88-vdW": -0.41}, {"member": "aniline", "note": "Hf(NMe₂)₄ → C₈H₂₃HfN₄* + H*, by C–H scission, on the face's metal atoms. Its product has a HfC₈H₂₃N₄ with no bond to the face or the layer. Whether that would stay wasn't calculated. Somewhere on its path inhibitors have moved across the face, with no barrier calculated for that.", "r²SCAN+rVV10": 0.65, "rev-vdW-DF2": 0.94, "optB88-vdW": 0.58}], "agreement": {"margin": 0.1, "all methods": {"on_each_member's_sign": {"agree": 2, "disagree": 0, "too_close_to_tell": 1}, "on_each_pair's_order": {"agree": 3, "disagree": 0}}, "rev-vdW-DF2 against r²SCAN+rVV10": {"on_each_member's_sign": {"agree": 2, "disagree": 0, "too_close_to_tell": 1}, "on_each_pair's_order": {"agree": 3, "disagree": 0}, "mean_difference": 0.223, "mean_absolute_difference_as_percent_of_the_mean_size": 16.2, "mean_absolute_difference_in_changes_between_members_as_percent_of_their_mean_size": 4.6}, "optB88-vdW against r²SCAN+rVV10": {"on_each_member's_sign": {"agree": 3, "disagree": 0}, "on_each_pair's_order": {"agree": 3, "disagree": 0}, "mean_difference": -0.207, "mean_absolute_difference_as_percent_of_the_mean_size": 15.0, "mean_absolute_difference_in_changes_between_members_as_percent_of_their_mean_size": 10.9}}}, {"quantity": "the whole precursor's adsorption energy on the layer with one molecule missing, in eV", "methods_and_checks": ["Plane-wave PAW DFT on slabs in the DFT code. Learned potentials proposed the structures, r²SCAN+rVV10 converged them, and any other method is a single point on those. Energies have no zero-point terms. Each member has the fastest of its searched reactions, by transition-state theory at 250 °C and 10 Pa, so the sort can change along the series. A product can fall back until its by-product leaves, or until a further step uses it up, which is assumed to take a second. An H atom that splits off an arriving molecule on a metal is assumed not to return. The layer is one packing in a small periodic cell, on an ideal slab, and a missing molecule repeats in every cell. A real layer has a range of gaps, and boundaries and dirt, and can spread aside to make room. A co-reactant can also change it, as by hydrolysing a silane's remaining ligands. So these numbers don't say whether a real film grows. No barrier in a layer has been checked against a measurement. Forty cases on layers were searched again, from another seed and with twice the effort. In r²SCAN+rVV10, 76 bound states moved by 0.06 eV on average (5% of the binding), and three were lower by 0.2 to 0.9 eV. 126 reactions' tops moved by 0.15 eV (13% of their mean distance from the gas's level): 12 were lower by 0.2 to 1.3 eV, and 14 higher by 0.2 to 1.0. So the fastest rate at 250 °C moved over a hundredfold on 17 of 75 faces. Both searches share their potentials and their rules for sites, and can miss the same path. These are calculated steps on ideal slabs, and no forecast of whether or where a film grows, even where the methods agree. A rule that we built on such steps called 22 of 50 published cases of selective deposition rightly (44%), where always saying “no selectivity” gets 25."], "members": [{"member": "BuSH [butanethiol]", "r²SCAN+rVV10": -0.72, "rev-vdW-DF2": -0.61, "optB88-vdW": -0.94}, {"member": "SiMe₃(NMe₂) [(dimethylamino)trimethylsilane]", "r²SCAN+rVV10": -3.28, "rev-vdW-DF2": -2.66, "optB88-vdW": -2.97}, {"member": "aniline", "r²SCAN+rVV10": -0.92, "rev-vdW-DF2": -0.72, "optB88-vdW": -1.12}], "agreement": {"margin": 0.1, "all methods": {"on_each_member's_sign": {"agree": 3, "disagree": 0}, "on_each_pair's_order": {"agree": 3, "disagree": 0}}, "rev-vdW-DF2 against r²SCAN+rVV10": {"on_each_member's_sign": {"agree": 3, "disagree": 0}, "on_each_pair's_order": {"agree": 3, "disagree": 0}, "mean_difference": 0.31, "mean_absolute_difference_as_percent_of_the_mean_size": 18.9, "mean_absolute_difference_in_changes_between_members_as_percent_of_their_mean_size": 19.9}, "optB88-vdW against r²SCAN+rVV10": {"on_each_member's_sign": {"agree": 3, "disagree": 0}, "on_each_pair's_order": {"agree": 3, "disagree": 0}, "mean_difference": -0.0367, "mean_absolute_difference_as_percent_of_the_mean_size": 14.8, "mean_absolute_difference_in_changes_between_members_as_percent_of_their_mean_size": 20.7}}}, {"quantity": "the energy of the fastest reaction's top on the layer with one molecule missing, from the reactants, in eV", "methods_and_checks": ["Plane-wave PAW DFT on slabs in the DFT code. Learned potentials proposed the structures, r²SCAN+rVV10 converged them, and any other method is a single point on those. Energies have no zero-point terms. Each member has the fastest of its searched reactions, by transition-state theory at 250 °C and 10 Pa, so the sort can change along the series. A product can fall back until its by-product leaves, or until a further step uses it up, which is assumed to take a second. An H atom that splits off an arriving molecule on a metal is assumed not to return. The layer is one packing in a small periodic cell, on an ideal slab, and a missing molecule repeats in every cell. A real layer has a range of gaps, and boundaries and dirt, and can spread aside to make room. A co-reactant can also change it, as by hydrolysing a silane's remaining ligands. So these numbers don't say whether a real film grows. No barrier in a layer has been checked against a measurement. Forty cases on layers were searched again, from another seed and with twice the effort. In r²SCAN+rVV10, 76 bound states moved by 0.06 eV on average (5% of the binding), and three were lower by 0.2 to 0.9 eV. 126 reactions' tops moved by 0.15 eV (13% of their mean distance from the gas's level): 12 were lower by 0.2 to 1.3 eV, and 14 higher by 0.2 to 1.0. So the fastest rate at 250 °C moved over a hundredfold on 17 of 75 faces. Both searches share their potentials and their rules for sites, and can miss the same path. These are calculated steps on ideal slabs, and no forecast of whether or where a film grows, even where the methods agree. A rule that we built on such steps called 22 of 50 published cases of selective deposition rightly (44%), where always saying “no selectivity” gets 25."], "members": [{"member": "BuSH [butanethiol]", "note": "Hf(NMe₂)₄ → C₈H₂₃HfN₄* + H*, by C–H scission, on the face's metal atoms. Its product has a HfC₈H₂₃N₄ with no bond to the face or the layer. Whether that would stay wasn't calculated. Somewhere on its path inhibitors have moved across the face, with no barrier calculated for that.", "r²SCAN+rVV10": 0.74, "rev-vdW-DF2": 1.03, "optB88-vdW": 0.6}, {"member": "SiMe₃(NMe₂) [(dimethylamino)trimethylsilane]", "note": "No further reaction was searched, since in the learned potential the precursor reacts freely with the face itself. The products of a reaction in which its Hf–N bond parts didn't keep their bonds as DFT relaxed them."}, {"member": "aniline", "note": "Hf(NMe₂)₄ → C₈H₂₃HfN₄* + H*, by C–H scission, on the face's metal atoms.", "r²SCAN+rVV10": -0.43, "rev-vdW-DF2": -0.18, "optB88-vdW": -0.57}], "agreement": {"margin": 0.1, "all methods": {"on_each_member's_sign": {"agree": 2, "disagree": 0}, "on_each_pair's_order": {"agree": 1, "disagree": 0}}, "rev-vdW-DF2 against r²SCAN+rVV10": {"on_each_member's_sign": {"agree": 2, "disagree": 0}, "on_each_pair's_order": {"agree": 1, "disagree": 0}, "mean_difference": 0.27, "mean_absolute_difference_as_percent_of_the_mean_size": 46.2, "mean_absolute_difference_in_changes_between_members_as_percent_of_their_mean_size": 3.4}, "optB88-vdW against r²SCAN+rVV10": {"on_each_member's_sign": {"agree": 2, "disagree": 0}, "on_each_pair's_order": {"agree": 1, "disagree": 0}, "mean_difference": -0.14, "mean_absolute_difference_as_percent_of_the_mean_size": 23.9, "mean_absolute_difference_in_changes_between_members_as_percent_of_their_mean_size": 0.0}}}]}